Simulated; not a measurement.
{"series": "Diffusion of Mg in place of Si, with one Si vacancy, along grain boundaries of CoSi2 (fluorite)", "what_changes": "the boundary", "about": "These values are gathered from the members' own records, and the series may have further members that aren't given here. A pair of members is compared in the methods that have both. The methods disagree on it if two put it in opposite orders, each by more than any stated margin, and it's otherwise too close to tell if one is within that margin. Signs are counted likewise. A percentage is null where the mean size is within the margin. Agreement between methods doesn't show that they're right.", "quantities": [{"quantity": "migration barrier in the easiest direction, in eV", "methods_and_checks": ["r²SCAN forms and saddles in the DFT code, from a learned potential's search, with the other methods as single points on those structures, scaled to their own lattices. They're at 0 K, with one defect in a small periodic cell. Each migration barrier counts from the lowest state in its own cell, so a boundary that binds the mover can have a higher one than the crystal and still carry more. A migration barrier leaves out the cost of forming the defect. Antisites weren't sought beside a guest, while one of the host's own defects stands for any small group that was found with that atom less or more. Too few measurements could be compared to pass or fail our migration barriers in conducting compounds. The mean error of r²SCAN was 1.56 eV for 3 loosely measured activation energies of guests in films of TiN (205% of their size, with all of ours too high). Such measurements disagree widely, and a film may have open gaps between its grains. "], "members": [{"member": "Σ11 (113)[1-10] symmetric tilt boundary", "note": "At the boundary a lone Si vacancy's lowest form has antisites in r²SCAN. Those weren't sought systematically beside the guest, so the pair may be only metastable, and its values don't compare with that vacancy's.", "r²SCAN": 2.87, "PBEsol": 2.79, "RPBE": 2.46}, {"member": "Σ5 (310)[001] symmetric tilt boundary", "note": "At the boundary a lone Si vacancy's lowest form has antisites in r²SCAN. Those weren't sought systematically beside the guest, so the pair may be only metastable, and its values don't compare with that vacancy's.", "r²SCAN": 2.42, "PBEsol": 2.36, "RPBE": 2.12}], "agreement": {"margin": 0.05, "all methods": {"on_each_member's_sign": {"agree": 2, "disagree": 0}, "on_each_pair's_order": {"agree": 1, "disagree": 0}}, "PBEsol against r²SCAN": {"on_each_member's_sign": {"agree": 2, "disagree": 0}, "on_each_pair's_order": {"agree": 1, "disagree": 0}, "mean_difference": -0.07, "mean_absolute_difference_as_percent_of_the_mean_size": 2.6, "mean_absolute_difference_in_changes_between_members_as_percent_of_their_mean_size": 4.4}, "RPBE against r²SCAN": {"on_each_member's_sign": {"agree": 2, "disagree": 0}, "on_each_pair's_order": {"agree": 1, "disagree": 0}, "mean_difference": -0.355, "mean_absolute_difference_as_percent_of_the_mean_size": 13.4, "mean_absolute_difference_in_changes_between_members_as_percent_of_their_mean_size": 24.4}}}, {"quantity": "segregation energy of the lowest state, in eV (negative where it's bound)", "methods_and_checks": ["r²SCAN forms and saddles in the DFT code, from a learned potential's search, with the other methods as single points on those structures, scaled to their own lattices. They're at 0 K, with one defect in a small periodic cell. Each migration barrier counts from the lowest state in its own cell, so a boundary that binds the mover can have a higher one than the crystal and still carry more. A migration barrier leaves out the cost of forming the defect. Antisites weren't sought beside a guest, while one of the host's own defects stands for any small group that was found with that atom less or more. Too few measurements could be compared to pass or fail our migration barriers in conducting compounds. The mean error of r²SCAN was 1.56 eV for 3 loosely measured activation energies of guests in films of TiN (205% of their size, with all of ours too high). Such measurements disagree widely, and a film may have open gaps between its grains. "], "members": [{"member": "Σ11 (113)[1-10] symmetric tilt boundary", "note": "At the boundary a lone Si vacancy's lowest form has antisites in r²SCAN. Those weren't sought systematically beside the guest, so the pair may be only metastable, and its values don't compare with that vacancy's.", "r²SCAN": -2.88, "PBEsol": -2.63, "RPBE": -2.46}, {"member": "Σ5 (310)[001] symmetric tilt boundary", "note": "At the boundary a lone Si vacancy's lowest form has antisites in r²SCAN. Those weren't sought systematically beside the guest, so the pair may be only metastable, and its values don't compare with that vacancy's.", "r²SCAN": -2.66, "PBEsol": -2.38, "RPBE": -2.22}], "agreement": {"margin": 0.05, "all methods": {"on_each_member's_sign": {"agree": 2, "disagree": 0}, "on_each_pair's_order": {"agree": 1, "disagree": 0}}, "PBEsol against r²SCAN": {"on_each_member's_sign": {"agree": 2, "disagree": 0}, "on_each_pair's_order": {"agree": 1, "disagree": 0}, "mean_difference": 0.265, "mean_absolute_difference_as_percent_of_the_mean_size": 9.6, "mean_absolute_difference_in_changes_between_members_as_percent_of_their_mean_size": 13.6}, "RPBE against r²SCAN": {"on_each_member's_sign": {"agree": 2, "disagree": 0}, "on_each_pair's_order": {"agree": 1, "disagree": 0}, "mean_difference": 0.43, "mean_absolute_difference_as_percent_of_the_mean_size": 15.5, "mean_absolute_difference_in_changes_between_members_as_percent_of_their_mean_size": 9.1}}}, {"quantity": "migration barrier in the easiest direction less the perfect crystal's, in eV", "methods_and_checks": ["r²SCAN forms and saddles in the DFT code, from a learned potential's search, with the other methods as single points on those structures, scaled to their own lattices. They're at 0 K, with one defect in a small periodic cell. Each migration barrier counts from the lowest state in its own cell, so a boundary that binds the mover can have a higher one than the crystal and still carry more. A migration barrier leaves out the cost of forming the defect. Antisites weren't sought beside a guest, while one of the host's own defects stands for any small group that was found with that atom less or more. Too few measurements could be compared to pass or fail our migration barriers in conducting compounds. The mean error of r²SCAN was 1.56 eV for 3 loosely measured activation energies of guests in films of TiN (205% of their size, with all of ours too high). Such measurements disagree widely, and a film may have open gaps between its grains. "], "members": [{"member": "Σ11 (113)[1-10] symmetric tilt boundary", "note": "At the boundary a lone Si vacancy's lowest form has antisites in r²SCAN. Those weren't sought systematically beside the guest, so the pair may be only metastable, and its values don't compare with that vacancy's.", "r²SCAN": 1.0, "PBEsol": 0.94, "RPBE": 0.81}, {"member": "Σ5 (310)[001] symmetric tilt boundary", "note": "At the boundary a lone Si vacancy's lowest form has antisites in r²SCAN. Those weren't sought systematically beside the guest, so the pair may be only metastable, and its values don't compare with that vacancy's.", "r²SCAN": 0.56, "PBEsol": 0.5, "RPBE": 0.47}], "agreement": {"margin": 0.05, "all methods": {"on_each_member's_sign": {"agree": 2, "disagree": 0}, "on_each_pair's_order": {"agree": 1, "disagree": 0}}, "PBEsol against r²SCAN": {"on_each_member's_sign": {"agree": 2, "disagree": 0}, "on_each_pair's_order": {"agree": 1, "disagree": 0}, "mean_difference": -0.06, "mean_absolute_difference_as_percent_of_the_mean_size": 7.7, "mean_absolute_difference_in_changes_between_members_as_percent_of_their_mean_size": 0.0}, "RPBE against r²SCAN": {"on_each_member's_sign": {"agree": 2, "disagree": 0}, "on_each_pair's_order": {"agree": 1, "disagree": 0}, "mean_difference": -0.14, "mean_absolute_difference_as_percent_of_the_mean_size": 17.9, "mean_absolute_difference_in_changes_between_members_as_percent_of_their_mean_size": 22.7}}}, {"quantity": "activation energy of that mover's dilute flux in the easiest direction less the perfect crystal's, in eV (with the segregation energy counted)", "methods_and_checks": ["r²SCAN forms and saddles in the DFT code, from a learned potential's search, with the other methods as single points on those structures, scaled to their own lattices. They're at 0 K, with one defect in a small periodic cell. Each migration barrier counts from the lowest state in its own cell, so a boundary that binds the mover can have a higher one than the crystal and still carry more. A migration barrier leaves out the cost of forming the defect. Antisites weren't sought beside a guest, while one of the host's own defects stands for any small group that was found with that atom less or more. Too few measurements could be compared to pass or fail our migration barriers in conducting compounds. The mean error of r²SCAN was 1.56 eV for 3 loosely measured activation energies of guests in films of TiN (205% of their size, with all of ours too high). Such measurements disagree widely, and a film may have open gaps between its grains. "], "members": [{"member": "Σ11 (113)[1-10] symmetric tilt boundary", "note": "At the boundary a lone Si vacancy's lowest form has antisites in r²SCAN. Those weren't sought systematically beside the guest, so the pair may be only metastable, and its values don't compare with that vacancy's.", "r²SCAN": -1.87, "PBEsol": -1.69, "RPBE": -1.65}, {"member": "Σ5 (310)[001] symmetric tilt boundary", "note": "At the boundary a lone Si vacancy's lowest form has antisites in r²SCAN. Those weren't sought systematically beside the guest, so the pair may be only metastable, and its values don't compare with that vacancy's.", "r²SCAN": -2.1, "PBEsol": -1.88, "RPBE": -1.75}], "agreement": {"margin": 0.05, "all methods": {"on_each_member's_sign": {"agree": 2, "disagree": 0}, "on_each_pair's_order": {"agree": 1, "disagree": 0}}, "PBEsol against r²SCAN": {"on_each_member's_sign": {"agree": 2, "disagree": 0}, "on_each_pair's_order": {"agree": 1, "disagree": 0}, "mean_difference": 0.2, "mean_absolute_difference_as_percent_of_the_mean_size": 10.1, "mean_absolute_difference_in_changes_between_members_as_percent_of_their_mean_size": 17.4}, "RPBE against r²SCAN": {"on_each_member's_sign": {"agree": 2, "disagree": 0}, "on_each_pair's_order": {"agree": 1, "disagree": 0}, "mean_difference": 0.285, "mean_absolute_difference_as_percent_of_the_mean_size": 14.4, "mean_absolute_difference_in_changes_between_members_as_percent_of_their_mean_size": 56.5}}}]}